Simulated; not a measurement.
{"formula": "CmI3", "space_group": "R-3", "property": "effective masses", "method": {"name": "r²SCAN+rVV10 without spin–orbit coupling or phonons, as the bare bands' conductivity masses, averaged over each edge's carriers at 300 K", "program": "The DFT code and BoltzTraP2 26.3.1", "known_error": "We have no test on magnets or on bands as narrow as its electrons', whose masses depend strongly on the functional, and whose real carriers often hop as small polarons."}, "notes": ["A carrier's mass is the harmonic mean over directions.", "The distance to the next band is the least at one k-point, among the states within 0.1 eV of the edge.", "The moments are held in their order, which a real crystal may have lost at 300 K. Another order, even of nearly the same energy, can halve or double a heavy mass.", "Values are capped at 50 mₑ. A heavier mass is only rough, and the interpolation's noise can make it far too light.", "In reality an actinide's 5f bands are much changed by spin–orbit coupling and by correlation, which are left out, so the figures for any edge that is made of them are only a rough guide.", "Coordinates of k are in the reciprocal axes of the conventional cell.", "The remaining notes are on the crystal's structure and ground state.", "Nearly all the compounds of Cm from which the hull is built are copies of like elements' compounds, so a missing competing phase is likelier than usual.", "The gap of a halide in r²SCAN+rVV10 is typically 25 to 35% too narrow, by our tests.", "With spin–orbit coupling a gap in r²SCAN+rVV10 is usually too narrow, so it needn't be nearer the real one than the gap without.", "r²SCAN+rVV10 can choose the wrong magnetic order, or give one to a crystal that really has none."], "values": {"electron_mass_mₑ": "over 50", "electron_masses_by_direction_mₑ": {"in the ab plane": "over 50", "along c": "over 50"}, "electron_density_of_states_mass_mₑ": 26, "effective_density_of_conduction_states_at_300_K_per_cm3": 3.3e+21, "conduction_bottom_at": "zone-boundary point k = (0, 0.5, 1)", "distance_to_the_next_conduction_band_of_its_spin_eV": 0.01, "hole_mass_mₑ": 1.2, "hole_masses_by_direction_mₑ": {"in the ab plane": 2.8, "along c": 0.57}, "hole_density_of_states_mass_mₑ": 1.7, "effective_density_of_valence_states_at_300_K_per_cm3": 5.7e+19, "valence_top_at": "Γ", "distance_to_the_next_valence_band_of_its_spin_eV": 0.04}, "structure": {"cell": {"a": 7.626, "c": 20.905}, "sites": [["Cm", "6c", 0, 0, 0.1663], ["I", "18f", 0.001, 0.3415, 0.4148]], "relaxed_in": "r²SCAN+rVV10", "starting_structure": "a guess, made by putting other elements into another crystal's structure, with its cell estimated from like compounds, by learned potentials and a fit to DFT's volumes"}, "ground_state": {"method": "r²SCAN+rVV10", "program": "dft", "energy_above_hull_meV_per_atom": 11, "magnetic_order": "antiferromagnetic"}, "notes_on_the_results": {"notes": ["Electrons, whose edge lies at the zone-boundary point k = (0, 0.5, 1): 51 mₑ in the ab plane and 1000 along c, with a harmonic mean of 74. Their density-of-states mass, with all bands and valleys, is 25.7 mₑ. At the edge's own wavevector, the next band of its spin lies 0.09 eV higher. Among the states within 0.1 eV of the edge, that vertical distance falls to about 0.01 eV.", "The remaining notes are on the crystal's structure and ground state.", "The crystal lies 11 meV per atom above another structure of this formula, one built by analogy with a form of CeI₃, in space group Cmcm."]}, "run_times": {"this_property": ["r²SCAN+rVV10 single point with band energies, 6 runs (8 atoms, 5×5×5 k-mesh, spin-polarised): from 62 s (bands at 35 k-points) to 4.7 min (bands at 320 k-points) on 16 vCPUs (Intel Xeon), summing to 16 min.", "BoltzTraP2, band interpolation and Boltzmann transport (8 atoms, 24 bands, 335 irreducible k-points): 24 s on 4 vCPUs (AMD EPYC).", "Together these used 4.2 vCPU-hours."]}}